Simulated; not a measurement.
{"property": "segregation of a dopant, solute or vacancy to a planar fault", "host": "Al3Sc", "host_structure": "L1₂", "fault": "antiphase boundary on (1 1 1), with a shift of 1/2[1 -1 0]", "guest": "Cu on a site of Sc", "series": ["Guests on sites of Sc at the antiphase boundary on (1 1 1), with a shift of 1/2[1 -1 0] in L1₂ Al3Sc"], "definition": "A segregation energy is that of the cell with the guest at a site, less that with it at the reference, 10.6 Å from the fault's middle. A negative one means that the fault binds the guest.", "method": "r²SCAN in VASP 6.6.1, with plane waves and PAW, in a fixed periodic cell of 120 sites, in which the faults lie 24 Å apart and the guest 10.0 Å from its images. The learned potential PET-MAD, which knows no charge, relaxed 15 starts, with the guest or its neighbours pushed off each site. r²SCAN relaxed every atom, from each ideal site and from a form off it, with no shake to break a start's symmetry. It took the PAW files Sc_sv, Al and Cu, and our own optimiser moved the atoms. Any Bader charges are critic2's, on VASP's grid, and any moments are within the PAW spheres. The plane waves had a cutoff of 370 eV, with Gaussian smearing of 0.2 eV, and energies are taken to zero width. It was relaxed on 3×3×1 k-points, and its energy is on 7×7×2. Each final structure was run with and without spin, on the coarser mesh, and the lower state kept. PBEsol and RPBE repeated the main sites as single points on r²SCAN's structures, at 370 and 370 eV. The structures were scaled by 0.997 for PBEsol and 1.012 for RPBE, which brings the pure host to that functional's own volume. There is no spin–orbit coupling, and no vibration or temperature. Neighbours are listed out to 3.52 Å, or to 1.22 times the nearest one's distance if that is more. The clean fault's and the perfect crystal's values are from smaller cells, with their own meshes and cutoffs.", "known_errors": "These segregation energies haven't been checked against measurements. Wider or longer cells, or denser k-meshes, moved the energies of ten substitutional solutes in nonmagnetic elemental metals by 0.005 eV (5%) on average, and at most by 0.02. Larger cells weren't tried in compounds. A search with three times the starts and no symmetry changed one of 13 cases drawn at random, none of them an interstitial, by over 0.01 eV. That was Ni in TiN, by 0.06, which can leave its site in several directions. A metal's expansion is an estimate, corrected by the finer mesh's stress and a guessed stiffness, and can differ by 0.05 Å from its relaxed structure's. Any checks and tests that are quoted were made in another program, our DFT code, on like cells. On six nonmagnetic solutes in metals, the two programs' segregation energies differed on average by 0.005 eV (6%) in r²SCAN, and 0.006 (9%) in PBEsol and RPBE.", "doubts": ["Some of these results are doubtful; see the notes after them."], "segregation_energy_on_the_site_nearest_the_fault's_middle_eV": {"r2SCAN": -0.705, "PBEsol": -0.642, "RPBE": -0.565}, "agreement": "The methods agree on the sign. They span 0.14, or 22% of their mean size.", "sites": [{"height_ang": -1.25, "segregation_energy_eV": {"r2SCAN": -0.705, "PBEsol": -0.642, "RPBE": -0.565}, "r2SCAN": {"without_the_guest": {"neighbours_ang": "1 Al at 2.818, 2 Al at 2.831, 4 Al at 2.893, 2 Al at 2.900, 2 Al at 3.034, 1 Sc at 3.127"}, "neighbours_ang": "2 Al at 2.648, 1 Al at 2.722, 2 Al at 2.769, 2 Al at 2.798, 1 Sc at 2.988, 2 Al at 3.006, 2 Al at 3.053", "move_off_the_site_ang": 0.36, "bader_charge_e": -0.8, "segregation_on_the_coarser_mesh_eV": -0.748}}, {"height_ang": -3.52, "segregation_energy_eV": {"r2SCAN": -0.136, "PBEsol": -0.143, "RPBE": -0.136}, "r2SCAN": {"without_the_guest": {"neighbours_ang": "6 Al at 2.889, 3 Al at 2.907, 1 Al at 2.929, 2 Al at 2.984"}, "neighbours_ang": "1 Al at 2.527, 2 Al at 2.611, 2 Al at 2.791, 2 Al at 2.848, 2 Al at 2.914, 2 Al at 3.251, 1 Al at 3.291", "move_off_the_site_ang": 0.51, "bader_charge_e": -0.8, "segregation_on_the_coarser_mesh_eV": -0.151}}, {"height_ang": -5.89, "segregation_energy_eV": {"r2SCAN": 0.032}, "r2SCAN": {"without_the_guest": {"neighbours_ang": "1 Al at 2.879, 8 Al at 2.889, 3 Al at 2.902"}, "neighbours_ang": "1 Al at 2.473, 1 Al at 2.510, 1 Al at 2.559, 1 Al at 2.596, 1 Al at 2.739, 1 Al at 2.808, 1 Al at 2.904, 1 Al at 2.963, 1 Al at 3.150, 1 Al at 3.203, 1 Al at 3.265, 1 Al at 3.309", "move_off_the_site_ang": 0.55, "bader_charge_e": -1.1, "segregation_on_the_coarser_mesh_eV": 0.035}}, {"height_ang": -8.27, "segregation_energy_eV": {"r2SCAN": -0.08}, "r2SCAN": {"without_the_guest": {"neighbours_ang": "3 Al at 2.883, 6 Al at 2.889, 3 Al at 2.899"}, "neighbours_ang": "1 Al at 2.578, 2 Al at 2.690, 2 Al at 2.708, 2 Al at 2.832, 2 Al at 2.951, 2 Al at 2.985, 1 Al at 3.113", "move_off_the_site_ang": 0.31, "bader_charge_e": -0.7, "segregation_on_the_coarser_mesh_eV": -0.055}}, {"height_ang": -10.63, "role": "the reference", "stands_at_eV": 0.0, "r2SCAN": {"without_the_guest": {"neighbours_ang": "10 Al at 2.890, 2 Al at 2.895"}, "neighbours_ang": "2 Al at 2.545, 2 Al at 2.573, 1 Al at 2.814, 2 Al at 2.846, 1 Al at 2.877, 2 Al at 3.163, 2 Al at 3.195", "move_off_the_site_ang": 0.49, "bader_charge_e": -1.0}}], "change_in_the_fault's_energy_for_each_percent_of_those_sites_mJ_per_m2": {"about": "It's an estimate for dilute guests spread at random, with no segregation. One part sums the energies on the 6 atomic planes of Sc nearest the fault, and is uncertain by about 2.7, from the reference alone. The other is from the fault's own stress, as each per cent changes the lattice by −0.023%, taken as alike along all axes.", "r2SCAN": -8.9, "its_parts": {"from_the_sites": -9.0, "from_the_lattice": 0.1}}, "relaxation_volume_at_the_reference_from_the_cell's_pressure_r2SCAN_ang3": -4.7, "clean_fault_r2SCAN": {"energy_mJ_per_m2": 604, "expansion_along_the_normal_ang": 0.19, "volume_for_each_site_ang3": 17.21}, "perfect_crystal_r2SCAN": {"space_group": "Pm-3m (221)", "unstrained_cell_to_which_the_indices_refer": {"a_ang": 4.086, "b_ang": 4.086, "c_ang": 4.086, "alpha": 90.0, "beta": 90.0, "gamma": 90.0}, "bulk_modulus_at_fixed_shape_and_sites_GPa": 94}, "structures_r2SCAN": {"about": "The atoms are those nearest the guest, in Å from it, with z along the fault's normal.", "cell_ang": [[8.668, -5.004, 0.0], [0.0, 10.009, 0.0], [-1.323, -0.764, 23.809]], "at_a_height_of_-1.25_ang": ["Cu 0.000 0.000 0.000", "Al 2.645 -0.126 -0.038", "Al 1.214 2.353 -0.038", "Al 1.150 0.664 -2.376", "Al 1.300 -0.914 2.269", "Al -0.141 1.582 2.269", "Al 1.150 -2.550 -0.071", "Al -1.634 2.271 -0.071", "Sc -1.552 -0.896 2.392", "Al -1.676 0.646 -2.410", "Al -0.278 -1.775 -2.410", "Al -1.654 -2.565 -0.072", "Al -3.048 -0.150 -0.072", "Al 2.751 1.588 2.305", "Sc 2.657 -1.843 -2.494", "Sc -0.267 3.223 -2.494", "Al -0.130 -3.430 2.295", "Al -3.035 1.602 2.295", "Sc -3.196 -1.845 -2.520", "Al 4.091 2.362 -0.091", "Al 4.040 0.671 -2.479", "Al 2.601 3.164 -2.479", "Al 4.106 -2.634 -0.038", "Al -0.228 4.873 -0.038", "Sc 4.168 -0.909 2.447", "Sc 1.297 4.064 2.447", "Al 2.739 -3.433 2.247", "Al -1.604 4.088 2.247", "Sc 1.301 0.751 4.713", "Al -0.138 -1.748 4.718"], "at_the_reference": ["Cu 0.000 0.000 0.000", "Al 0.333 -1.479 -2.044", "Al -1.114 1.028 -2.044", "Al -1.103 -2.303 0.315", "Al -2.546 0.196 0.315", "Al 1.731 0.999 -1.981", "Al 1.731 -2.237 0.311", "Al -1.072 2.617 0.311", "Al -1.068 -0.616 2.599", "Al 1.739 2.623 0.317", "Al 3.141 0.195 0.317", "Al 1.738 -0.612 2.610", "Al 0.339 1.812 2.610", "Sc -2.586 -1.493 -2.050", "Sc 3.244 -1.493 -2.054", "Sc 0.329 3.556 -2.054", "Sc 0.331 -3.180 2.665", "Sc -2.588 1.877 2.665", "Al -1.126 -0.650 -4.405", "Sc 3.250 1.877 2.667", "Al -1.124 -3.975 -2.050", "Al -4.004 1.014 -2.050", "Al -4.008 -2.314 0.313", "Al 1.778 -0.648 -4.403", "Al 0.328 1.864 -4.403", "Al 1.774 -3.968 -2.044", "Al -2.550 3.520 -2.044", "Al 0.331 -4.815 0.307", "Al -4.004 2.694 0.307", "Al -2.544 -3.145 2.671"]}, "notes_on_the_results": {"doubts": ["The two farthest sites differ by 0.080 eV, or 11% of the largest energy near the fault, so the reference is that uncertain.", "The guest lies 0.49 Å off its site at the reference, and not every direction was tried at each site. "]}, "run_times": ["r²SCAN relaxation of the perfect crystal, in VASP (4 atoms): 449 s on 16 vCPUs (AMD EPYC).", "a search of a boundary's structures on the learned potential PET-MAD (40 atoms): 44 s on 16 vCPUs (AMD EPYC).", "r²SCAN relaxation of a fault, with single points of it and of the perfect crystal, in VASP (40 atoms): 6,712 s on 32 vCPUs (AMD EPYC).", "a search of a guest's sites and forms on the learned potential PET-MAD (120 atoms): 48 s on 16 vCPUs (Intel Xeon).", "r²SCAN runs of the wide cell without a guest, in VASP, 2 runs (120 atoms): 6,299 to 8,049 s each on 32 vCPUs (AMD EPYC).", "r²SCAN relaxation and single point of a guest at one site, in VASP, 10 runs (120 atoms): 7,322 to 14,480 s each on 32 vCPUs (AMD EPYC).", "PBEsol search for the perfect crystal's volume, in VASP (4 atoms): 79 s on 16 vCPUs (AMD EPYC).", "PBEsol single points on r²SCAN's structures, in VASP, 3 runs (120 atoms): 4,242 to 4,767 s each on 32 vCPUs (AMD EPYC, Intel Xeon).", "RPBE search for the perfect crystal's volume, in VASP (4 atoms): 104 s on 16 vCPUs (AMD EPYC).", "RPBE single points on r²SCAN's structures, in VASP, 3 runs (120 atoms): 4,167 to 4,955 s each on 32 vCPUs (AMD EPYC)."]}